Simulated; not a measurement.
{"series": "Adsorption of the hydrides of C, N, O and F on TiN(111), with a full layer of O in the places of the next N, and H on one O in three, beyond DFT", "what_changes": "the element", "about": "These values are gathered from the members' own records, and the series may have further members that aren't given here. A pair of members is compared in the methods that have both. The methods disagree on it if two put it in opposite orders, each by more than any stated margin, and it's otherwise too close to tell if one is within that margin. Signs are counted likewise. A percentage is null where the mean size is within the margin. Agreement between methods doesn't show that they're right.", "quantities": [{"quantity": "adsorption energy, in eV", "methods_and_checks": ["Plane-wave PAW DFT, with one adsorbate in a periodic slab's cell. A learned potential proposed the poses, r²SCAN+rVV10 relaxed the best, and the other functionals took its lowest structure, which they relaxed again on metals and left as it was elsewhere, so another form may be lower in them. Each value is for the lowest structure found in which the adsorbate stays whole, counted from the clean slab and the free adsorbate, and is negative for binding. A member that reacted in every start, or in effect in its lowest structure, is missing. Reactions weren't searched for and no barrier was calculated, so a member with no remark on a lower product may be only metastable too. Members can also differ in their cell, as each one's coverage shows, and unlike surfaces in their slab's thickness and in how fully they're ended. The methods beyond DFT are single points on r²SCAN+rVV10's structures. The RPA takes the whole slab and PBEsol's orbitals, and rSE adds renormalised single excitations. A CCSD(T)-corrected value is RPA+rSE's on the slab, or failing that r²SCAN+rVV10's, plus CCSD(T)'s difference from it on a capped cluster."], "members": [{"member": "NH3", "note": "1.1 per nm²; hydrogen-bonded; in r²SCAN+rVV10 its class is unchecked against measurements; in RPA its class is unchecked against measurements", "RPA": -0.58, "r²SCAN+rVV10": -0.71, "rev-vdW-DF2": -0.69, "vdW-DF2": -0.58}, {"member": "H2O", "note": "1.1 per nm²; hydrogen-bonded; in r²SCAN+rVV10 its class is unchecked against measurements; in RPA its class is unchecked against measurements", "RPA": -0.51, "r²SCAN+rVV10": -0.66, "rev-vdW-DF2": -0.6, "vdW-DF2": -0.52}, {"member": "HF", "note": "1.1 per nm²; hydrogen-bonded; in r²SCAN+rVV10 its class is unchecked against measurements; in RPA its class is unchecked against measurements", "RPA": -0.5, "r²SCAN+rVV10": -0.68, "rev-vdW-DF2": -0.62, "vdW-DF2": -0.56}], "agreement": {"margin": 0.05, "all methods": {"on_each_member's_sign": {"agree": 3, "disagree": 0}, "on_each_pair's_order": {"agree": 0, "disagree": 0, "too_close_to_tell": 3}}, "r²SCAN+rVV10 against RPA": {"on_each_member's_sign": {"agree": 3, "disagree": 0}, "on_each_pair's_order": {"agree": 0, "disagree": 0, "too_close_to_tell": 3}, "mean_difference": -0.153, "mean_absolute_difference_as_percent_of_the_mean_size": 28.9, "mean_absolute_difference_in_changes_between_members_as_percent_of_their_mean_size": 62.5}, "rev-vdW-DF2 against RPA": {"on_each_member's_sign": {"agree": 3, "disagree": 0}, "on_each_pair's_order": {"agree": 2, "disagree": 0, "too_close_to_tell": 1}, "mean_difference": -0.107, "mean_absolute_difference_as_percent_of_the_mean_size": 20.1, "mean_absolute_difference_in_changes_between_members_as_percent_of_their_mean_size": 37.5}, "vdW-DF2 against RPA": {"on_each_member's_sign": {"agree": 3, "disagree": 0}, "on_each_pair's_order": {"agree": 1, "disagree": 0, "too_close_to_tell": 2}, "mean_difference": -0.0233, "mean_absolute_difference_as_percent_of_the_mean_size": 4.4, "mean_absolute_difference_in_changes_between_members_as_percent_of_their_mean_size": 75.0}}}]}